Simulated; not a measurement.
{"property": "local vibrational modes of a defect", "host": "β-Si₃N₄", "formula": "Si3N4", "defect": "C on a site of N paired with Ge on a site of Si", "symbol": "C_N–Ge_Si", "charge": "+1", "space_group_of_the_host": "P6_3/m", "series": ["Local modes of C on a site of N paired with another defect, in β-Si₃N₄", "Local modes of C_N–Ge_Si in β-Si₃N₄, by charge", "Local modes of C_N–Ge_Si(+1) across hosts"], "method": "Every value is calculated by DFT, and not measured, in the plane-wave PAW program VASP 6.6.1, and is in the meta-GGA r²SCAN unless it's under another method's name. The cell has 84 sites, on the lattice of r²SCAN in our DFT code, with one mean-value k-point, a cutoff of 500 eV and the PAW files C_GW_new, Ge_d, N_GW_new and Si. Its charge has a uniform background, and its forces no correction for that. Each run began with a rough one in PBEsol, from neutral atoms, whose mismatch in charge can set off a BRMIX warning there. The form and spin that it starts from were the lowest at this charge in HSE06, in a search of many sites, shapes and spins in our DFT code, on an earlier build, in which this charge is stable for some Fermi levels. That leaves out states whose carrier spreads into the host's bands. Such a search misses a lower form in about 4% of cases. r²SCAN relaxed that start, and moved the light atom (C#1) by ±0.02 Å along three axes. The other force constants began as the perfect supercell's in r²SCAN, with guessed springs for new bonds. Those that a local mode needs were then calculated, by further moves along it, until at least 95% of it lay along calculated moves. That analysis is by our own code. To compare methods, the screened hybrid HSE06 and the GGAs PBEsol and RPBE were each set to relax the defect in that cell, and to move one light atom there along its stiffest axis. All keep that one lattice. Each method's own would change its values. There is no dispersion term, spin–orbit coupling, temperature or zero-point expansion of the lattice.", "lab_check": "For modes of heavier atoms, r²SCAN passed a check against 45 measured lines in semiconductors, with none in an oxide. It found no mode for one. Its harmonic values of the rest were 2.0% off on average and 9% at worst, and its changes between defects in one host were 8% off, with the right sign in 269 of the 270 that were over 3%. HSE06 was about 2% off, and PBEsol and RPBE 3 to 4% too low. Over both H and heavier atoms, 45 isotope shifts were 4.6% off. Most of the measured lines were read in abstracts, reviews and tables, and no mode in a gap of the host's bands was among them.", "known_error": "In 95 defects in oxides, nitrides and other crystals with wide gaps, a cell of about twice this size changed local modes by 0.5% on average and 2.6% at most, but for one that relaxed otherwise. A 2×2×2 k-mesh changed those of about 120 defects by 0.2% on average and 3% at most. Harder PAW files at 950 eV changed 115 defects' modes by 0.5% on average and 7% at most. Moving every atom changed three defects' by at most 0.2%. A mode near a band's edge can count as local in one cell and not in another, and one can be missed if it's weakly localised, above all in a gap, or if it lies mostly on a displaced neighbour. Under 1,000 cm⁻¹ HSE06's values, which come from its forces, are now and then rough. ", "definitions": "A local mode here lies outside the perfect crystal's phonon bands (over 1% above their top, or in a gap and 2.5% clear of them), and has at least 30% of its kinetic energy on the light atoms and their neighbours. The defect's other atoms may have modes of their own, which are given apart, and only where they were calculated and lie over 2% above the bands. The point group is that of the atoms within about 3 Å of the defect, to 0.05 Å. Modes that it makes degenerate are given as one, at their mean, since the cell's shape and its k-points can split them, and can lower the point group too. Wavenumbers are harmonic unless they're called anharmonic, and are for each element's commonest isotope. Whether a mode shows in infrared absorption or Raman scattering isn't calculated. A light atom's force constants and own wavenumbers are with every other atom held, along its three principal axes, and aren't lines of a spectrum. Its quartiles are those of the wavenumbers among which its kinetic energy along that axis is shared once all atoms move. Inside the host's bands these are rough, since they rest mostly on the perfect crystal's force constants, and are no sharp lines. A small v is a vacancy.", "structure_in_r²SCAN": {"shape": "One Ge lies on a 4-fold site of Si, with 3 N at 1.82 to 1.83 Å and 1 C at 1.95 Å. One C lies 0.64 Å from a 3-fold site of N, with 1 N at 1.69 Å, 2 Si at 1.90 Å and 1 Ge at 1.95 Å. Those two atoms are 1.95 Å apart.", "point_group": "C1", "atoms_Å": {"C#1": "0.000 0.000 0.000", "N#2": "-0.050 0.035 1.685", "Si#3": "1.636 0.780 -0.565", "Si#4": "-0.249 -1.798 -0.566", "Ge#5": "-1.487 1.112 -0.594"}, "largest_force_left_eV/Å": 0.005}, "electrons_in_r²SCAN": {"net_spin_μB": 0, "least_gap_within_one_spin_at_the_k_point_eV": 3.96, "energies_of_other_net_spins_above_it_unrelaxed_eV": {"2 μB": 4.16}}, "top_of_the_host's_phonon_bands_in_r²SCAN": "1121 cm⁻¹, from the force constants of a perfect cell of 168 sites. Those lack the long-range field of the longest longitudinal optical waves, which may lie higher, or in a gap. Without that field a gap among the optical bands can also close, and a mode in it then isn't listed.", "local_modes": "In r²SCAN none was found about C#1, whose motion is shared among the host's own modes, or only weakly localised.", "light_atoms_in_r²SCAN": [{"atom": "C#1", "neighbours_Å": {"N#2": 1.687, "Si#3": 1.899, "Si#4": 1.902, "Ge#5": 1.95}, "principal_axes": [{"axis": "-0.59 -0.81 0.01", "force_constant_eV/Å²": 29.7, "own_wavenumber_cm⁻¹": 820, "quartiles_cm⁻¹": [850, 850, 890]}, {"axis": "-0.81 0.59 -0.02", "force_constant_eV/Å²": 28.6, "own_wavenumber_cm⁻¹": 805, "quartiles_cm⁻¹": [830, 830, 860]}, {"axis": "-0.01 0.02 1.00", "force_constant_eV/Å²": 13.9, "own_wavenumber_cm⁻¹": 562, "quartiles_cm⁻¹": [480, 600, 630]}]}], "own_wavenumber_of_C#1_along_its_stiffest_axis": {"by_method_cm⁻¹": {"r²SCAN": 820, "HSE06": 822, "PBEsol": 802, "RPBE": 813}, "methods'_range_as_%_of_their_mean": 2.4}, "bonds_by_method_Å": {"C#1–N#2": {"r²SCAN": 1.687, "HSE06": 1.646, "PBEsol": 1.624, "RPBE": 1.654}}, "host_crystal": {"primitive_cell_Å": ["0.0000 0.0000 -2.9061", "3.8027 -6.5865 0.0000", "-7.6055 0.0000 0.0000"], "supercell_matrices": {"84 sites": [[2, 1, 0], [2, -1, -1], [-2, 0, -1]]}}, "run_times": ["r²SCAN relaxation, force constants and local modes, in VASP, in the small cell (84 atoms): 2,098 s on 16 vCPUs (AMD EPYC).", "HSE06 relaxation and displacements, in VASP, in the small cell (84 atoms): 748 s on 16 vCPUs (AMD EPYC).", "PBEsol relaxation and displacements, in VASP, in the small cell (84 atoms): 212 s on 16 vCPUs (AMD EPYC).", "RPBE relaxation and displacements, in VASP, in the small cell (84 atoms): 213 s on 16 vCPUs (AMD EPYC).", "r²SCAN single point at another spin, in VASP, in the small cell (84 atoms): 130 s on 16 vCPUs (AMD EPYC)."]}